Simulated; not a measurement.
{"material": "Pbcn AlTaO₄(010) on I4/mmm CaO₂(001)", "family": "junctions of semiconductors and insulators", "design": {"substrate": "CaO2", "film": "AlTaO4", "fit": 1}, "method": "One abrupt interface between two stoichiometric slabs in vacuum, at 0 K, with the film strained to the substrate. Indices are on the axes of each space group's standard setting. Each crystal was relaxed beforehand in r²SCAN+rVV10 in VASP. The learned potential PET-MAD ranked its faces and endings, and with D3 chose the arrangement, and but for magnetic metals and some other magnets set the film's thinning and inner displacements and each slab's far face, which DFT holds as they are. r²SCAN+rVV10 in our DFT code (PAW, 480 eV, dipole correction) relaxed up to 6 Å on each side of the interface, and the same atoms of each slab alone, for up to three pairs of endings. The values are those of the pair with the highest work of separation less the cost of its two cuts, which is the potential's less what the bare slabs gain in DFT. Band edges are those of the unstrained bulk crystals in HSE06, plus any spin–orbit shift from r²SCAN in VASP, lined up by the atoms' potentials in each slab's middle, and followed to the interface along any field there.", "check_against_measurements": {"summary": "The valence offsets were compared with published measurements on 103 pairs, whatever face was measured, and the conduction offsets on 40, many of them derived from measured gaps. They were 0.91 and 0.93 eV off (root mean square). Half of the valence offsets were within 0.38 eV, but 19 missed by over 1 eV, and the worst by 3.9 eV. Sorted afterwards, those with a face that is said to be made neutral by a partly filled plane, or with a warning of a field, did no better than predicting no change, and those with a gap of over 6 eV were about 1.2 eV off. The work and the dipole are unchecked. About a fifth of the library was added after this comparison: most of its magnets, ordered alloys and semimetals, every crystal of over 24 atoms, and those with Pr, Nd or a noble gas.", "properties": {"valence offset": {"bar": "missed, with a mean error in a change of 0.92 eV, against a bar of 0.35 and 1.76 for predicting no change", "least_change_taken_as_resolved": "0.95 eV"}, "conduction offset": {"bar": "missed, with a mean error in a change of 0.70 eV, against a bar of 0.35 and 1.42 for predicting no change", "least_change_taken_as_resolved": "0.95 eV"}}}, "known_limit": "Our DFT code often warns that a k-mesh, which is shifted off Γ, lacks the crystal's symmetry. For 107 bulk crystals with that warning, the HSE06 gaps were within 0.1 eV of VASP's. Its effect on the slabs is untested.", "warnings": ["Nothing tests how far the two crystals would react in time, or whether this interface could be grown. Other faces, endings or oxygen contents can give very different values."], "substrate": {"formula": "CaO2", "space_group": "I4/mmm", "lattice_lengths_A": [3.273, 3.273, 6.634], "face": "(001)", "cells_in_the_ending": 1, "outer_planes_before_relaxing": "O, Ca at 0.8 Å, O at 1.5 Å", "on_the_relaxed_bare_face": "each element's outermost atom lies at a depth of 0.0 Å for O and 0.8 Å for Ca", "hse06_gap_eV": 5.11, "r2scan_rvv10_gap_without_spin_orbit_coupling_eV": 3.51, "spin_orbit_coupling_included": false, "bare_ionisation_energy_eV": 6.44, "bare_electron_affinity_eV": 1.33}, "film": {"formula": "AlTaO4", "space_group": "Pbcn", "lattice_lengths_A": [4.462, 11.259, 4.749], "face": "(010)", "cells_in_the_ending": 1, "outer_planes_before_relaxing": "AlO₂, TaO₂ at 1.4 Å, TaO₂ at 2.9 Å", "on_the_relaxed_bare_face": "each element's outermost atom lies at a depth of 0.0 Å for O, 0.4 Å for Al and 1.2 Å for Ta", "note": "The lattice lengths are the unstrained crystal's, and the bare levels the strained film's.", "hse06_gap_eV": 4.98, "r2scan_rvv10_gap_without_spin_orbit_coupling_eV": 3.94, "spin_orbit_coupling_included": true, "bare_ionisation_energy_eV": 7.77, "bare_electron_affinity_eV": 2.78}, "fit": "1 cell of AlTaO₄(010) on 2 of CaO₂(001), with [001] along [110], in 21.4 Å² and 84 atoms; the film is strained by +3.7% and −2.5% in the plane and −0.4% along its normal", "values": {"valence_offset_eV": -0.23, "conduction_offset_eV": -0.35, "work_of_separation_J_per_m2": 1.18, "shortest_distance_across_A": 2.08, "interface_dipole_eV": 1.1, "alignment": "staggered (type II), with the lower conduction edge in AlTaO₄ and the higher valence edge in CaO₂"}, "standard_errors": {}, "definitions": {"valence_offset_eV": "The film's valence edge less the substrate's.", "conduction_offset_eV": "The film's conduction edge less the substrate's.", "work_of_separation_J_per_m2": "The energy to part the interface into two relaxed slabs, with the film still strained.", "shortest_distance_across_A": "The shortest distance between an atom of the substrate and one of the film.", "interface_dipole_eV": "How far joining raises the film's levels against the substrate's, from where a common vacuum level puts them."}, "search": ["the learned potential PET-MAD, with D3's dispersion, relaxed 32 placings, and has a work of separation of 1.18 J/m² for this one", "CaO₂ ends, before relaxing and in one cell of its face, in O, Ca at 0.8 Å, O at 1.5 Å", "AlTaO₄ ends, before relaxing and in one cell of its face, in AlO₂, TaO₂ at 1.4 Å, TaO₂ at 2.9 Å"], "other_endings": [], "bonding": "shortest distance across 2.08 Å (Al–O, the film's atom first); contacts within 1.17 times their covalent radii and 0.7 Å of both atoms' shortest: Al–O 4.7 per nm² at 2.08 Å, O–Ca 9.3 per nm² at 2.38–2.40 Å", "structure": {"cell_A": [[3.273, 3.273, 0.0], [-3.273, 3.273, 0.0], [0.0, 0.0, 56.0]], "symbols": "O Ca O O Ca O O Ca O O Ca O O Ca O O Ca O O Ca O O Ca O O Ca O O Ca O O Ca O O Ca O O O Al Ta O O O O Ta Al O O O O Al Ta O O O O Ta Al O O O O Al Ta O O O O Ta Al O O O O Al Ta O O O O Ta Al O O", "substrate_atoms": 36, "positions_from_the_learned_potential_A": [[-0.0, 6.54, 7.48], [-1.64, 4.9, 8.3], [-0.0, 6.54, 8.99], [1.62, 1.64, 10.84], [3.26, 3.27, 11.6], [1.64, 1.64, 12.34], [0.0, 0.0, 14.15], [1.64, 1.64, 14.9], [0.0, 0.0, 15.66], [1.64, 1.64, 17.47], [0.0, 0.0, 18.22], [1.64, 1.64, 18.97], [0.0, 0.0, 20.79], [-1.63, 4.88, 21.42], [0.02, 6.47, 22.29], [1.47, 1.75, 24.34], [-0.01, 6.47, 24.9], [-1.73, 4.73, 25.82], [-0.0, 3.26, 7.48], [1.63, 4.9, 8.3], [-0.0, 3.27, 8.99], [1.62, 4.91, 10.84], [-0.01, 3.27, 11.6], [-1.64, 1.64, 12.34], [0.0, 3.27, 14.15], [1.64, 4.91, 14.9], [0.0, 3.27, 15.66], [1.64, 4.91, 17.47], [0.0, 3.27, 18.22], [1.64, 4.91, 18.97], [0.0, 3.27, 20.79], [1.66, 4.88, 21.61], [0.04, 3.22, 22.29], [-1.62, 1.77, 24.05], [-0.05, 3.38, 24.89], [-1.52, 1.55, 25.52], [-1.38, 4.75, 48.52], [-1.33, 1.74, 48.52], [1.92, 3.24, 48.15], [-1.35, 3.24, 47.35], [-0.03, 6.46, 46.98], [0.6, 3.3, 46.98], [-1.48, 4.56, 45.61], [-1.23, 1.94, 45.62], [1.92, 3.24, 45.3], [-1.35, 3.25, 44.27], [0.1, 6.22, 44.11], [0.47, 3.54, 44.11], [-1.16, 1.91, 42.85], [-1.55, 4.58, 42.85], [0.28, 4.88, 42.74], [0.28, 1.61, 41.61], [0.45, 3.6, 41.37], [0.11, 6.17, 41.37], [-1.0, 1.79, 39.98], [-1.7, 4.71, 39.98], [0.28, 4.88, 39.74], [0.28, 1.61, 38.62], [0.6, 3.44, 38.51], [-0.04, 6.32, 38.52], [-1.67, 4.69, 37.24], [-1.03, 1.81, 37.24], [1.92, 3.25, 37.13], [-1.35, 3.24, 36.01], [-0.07, 6.34, 35.77], [0.63, 3.42, 35.77], [-1.52, 4.53, 34.38], [-1.19, 1.96, 34.38], [1.92, 3.25, 34.14], [-1.35, 3.25, 33.01], [0.09, 6.22, 32.9], [0.48, 3.55, 32.91], [-1.16, 1.92, 31.63], [-1.55, 4.58, 31.63], [0.28, 4.88, 31.51], [0.29, 1.61, 30.42], [0.42, 3.59, 30.15], [0.15, 6.18, 30.16], [-1.0, 1.67, 28.73], [-1.68, 4.82, 28.78], [0.31, 4.88, 28.49], [0.36, 1.61, 27.5], [0.26, 3.42, 27.27], [0.17, 6.35, 27.29]], "relaxed_positions_A": [[-0.0, 6.54, 7.48], [-1.64, 4.9, 8.3], [-0.0, 6.54, 8.99], [1.62, 1.64, 10.84], [3.26, 3.27, 11.6], [1.64, 1.64, 12.34], [0.0, 0.0, 14.15], [1.64, 1.64, 14.9], [0.0, 0.0, 15.66], [1.64, 1.64, 17.47], [0.0, 0.0, 18.22], [1.64, 1.64, 18.97], [0.0, 0.0, 20.79], [-1.62, 4.88, 21.42], [0.03, 6.48, 22.28], [1.48, 1.75, 24.3], [-0.0, 6.49, 24.86], [-1.72, 4.75, 25.78], [-0.0, 3.26, 7.48], [1.63, 4.9, 8.3], [-0.0, 3.27, 8.99], [1.62, 4.91, 10.84], [-0.01, 3.27, 11.6], [-1.64, 1.64, 12.34], [0.0, 3.27, 14.15], [1.64, 4.91, 14.9], [0.0, 3.27, 15.66], [1.64, 4.91, 17.47], [0.0, 3.27, 18.22], [1.64, 4.91, 18.97], [0.0, 3.27, 20.79], [1.67, 4.88, 21.64], [0.05, 3.23, 22.28], [-1.62, 1.75, 24.05], [-0.04, 3.39, 24.88], [-1.49, 1.57, 25.52], [-1.4, 4.74, 48.48], [-1.34, 1.74, 48.48], [1.9, 3.24, 48.12], [-1.37, 3.24, 47.31], [-0.05, 6.46, 46.94], [0.58, 3.3, 46.94], [-1.5, 4.55, 45.58], [-1.25, 1.94, 45.58], [1.9, 3.24, 45.26], [-1.37, 3.24, 44.23], [0.08, 6.22, 44.07], [0.45, 3.54, 44.07], [-1.18, 1.91, 42.81], [-1.57, 4.58, 42.81], [0.27, 4.88, 42.7], [0.26, 1.61, 41.58], [0.43, 3.59, 41.34], [0.09, 6.17, 41.34], [-1.02, 1.79, 39.95], [-1.72, 4.7, 39.95], [0.26, 4.88, 39.71], [0.27, 1.61, 38.58], [0.58, 3.44, 38.48], [-0.06, 6.32, 38.48], [-1.69, 4.68, 37.2], [-1.05, 1.8, 37.2], [1.9, 3.24, 37.1], [-1.37, 3.24, 35.97], [-0.09, 6.34, 35.73], [0.61, 3.42, 35.73], [-1.54, 4.53, 34.34], [-1.21, 1.96, 34.34], [1.9, 3.24, 34.1], [-1.37, 3.25, 32.97], [0.07, 6.22, 32.87], [0.46, 3.55, 32.87], [-1.18, 1.91, 31.6], [-1.56, 4.58, 31.6], [0.27, 4.88, 31.47], [0.27, 1.61, 30.39], [0.41, 3.59, 30.12], [0.13, 6.18, 30.12], [-1.02, 1.67, 28.71], [-1.7, 4.82, 28.75], [0.28, 4.89, 28.44], [0.33, 1.62, 27.46], [0.24, 3.42, 27.24], [0.16, 6.36, 27.25]], "largest_force_eV_per_A": 0.02}, "run_times": ["structure search with the learned potential PET-MAD and D3 (84 atoms): 143 s on 16 vCPUs (AMD EPYC).", "r²SCAN+rVV10 potentials and edges of a bulk crystal in our DFT code, 2 runs (3 to 24 atoms): 4 to 7 s each on 16 vCPUs (AMD EPYC).", "HSE06 band edges of a bulk crystal in our DFT code (3 atoms): 6 s on 16 vCPUs (AMD EPYC).", "HSE06 band edges of a bulk crystal in our DFT code (24 atoms): 12 s on 60 vCPUs (AMD EPYC).", "r²SCAN+rVV10 relaxation of a slab in our DFT code, 3 runs (36 to 84 atoms): 32 to 188 s each on 16 vCPUs (AMD EPYC, Intel Xeon).", "r²SCAN+rVV10 single point of a slab in our DFT code, 3 runs (36 to 84 atoms): 42 to 83 s each on 16 vCPUs (Intel Xeon)."]}